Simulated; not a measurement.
{"subject": "Diffusion of Ge along the Σ5 (310)[001] symmetric tilt boundary of Au (fcc)", "series": ["Solutes and the host's own atoms diffusing along the Σ5 (310)[001] symmetric tilt boundary of Au (fcc), in which the moving element changes", "Diffusion of Ge along grain boundaries of Au (fcc), in which the boundary changes", "Diffusion of Ge along the Σ5 (310)[001] symmetric tilt boundary of metals, in which the host changes"], "method": "Plane-wave PAW r²SCAN, at a cutoff of 420 eV, with no spin–orbit coupling, zero-point energy, tunnelling or entropy. The periodic cell has 222 sites and one defect, 13.0 Å from its images. Its size is fixed, as are the atoms at its second boundary, 12.4 Å away. The perfect crystal's cell has 108 sites, and meshes that are about as dense. A learned potential proposed the defect's forms and the hops between them, some of several atoms at once, within about 4.5 Å of the boundary. An optimiser of ours then relaxed on r²SCAN's forces the forms that might be lowest, and the forms and saddles of the lowest routes, aiming at 0.03 eV/Å, on 2 k-points and with a Gaussian smearing of 0.25 eV. Those runs had no spin. It passed by those of the host's hops that the potential, corrected by the case's DFT results, put about 0.3 eV or more under their route's top. Hops in which atoms pass from site to site in a ring round the cell were left out. Each relaxed hop was traced from end to end, in steps that move no atom by more than about 1 Å, so a short one may have no points but its ends and its top. No frequencies were calculated. Each energy is a single point on 16 k-points, with a search for lower electronic states, extrapolated from a smearing of 0.15 eV. There the program solves a few k-points and interpolates to the rest, and the search's trials take a coarser mesh. The other methods are such single points on r²SCAN's deciding structures, on 16 k-points, scaled to their own volume of Au: PBEsol (330 eV, lengths × 0.9893) and RPBE (330 eV, lengths × 1.0183). Lengths, charges and moments are r²SCAN's. A route is a chain of hops that carries Ge on without end, at least partly along the named direction, and its migration barrier is its highest point over that defect's lowest form. A guest and its vacancy or extra atom travel together, within about half the cell's width, so routes on which they part are left out. Each activation energy counts from the lowest state in its own cell, so where the boundary binds the mover it can have a higher one than the crystal and still carry more. An activation energy adds the cost of forming that defect from the lowest state of Ge in the same cell, with the host's atoms taken from or given to the perfect crystal.", "known_errors": "In random cases without a gap, a second search, twice as hard and on another potential, changed the easiest direction's value by 0.03 eV on average (2% of the mean value), and by over 0.1 eV in 4 of 32, and the other direction's by 0.02 eV on average (1% of the mean value), and by over 0.1 eV in 3 of 32. In tests, mostly of metals' grain boundaries, a new search in a cell of about twice the area changed the easiest direction's value by 0.15 eV on average (8% of the mean value), and by over 0.1 eV in 7 of 12, and the other direction's by 0.13 eV on average (6% of the mean value), and by over 0.1 eV in 3 of 11. One ordered boundary or interface at 0 K isn't a real one, which is more disordered and has many routes.", "lab_check": "This sort missed its lab check, of activation energies in metals. Differences between guests in one metal were off by 0.41 eV, or 148% of their measured size. Differences between metals' self-diffusion were off by 0.50 eV, or 54% of their measured size. Most guests' measurements are of the triple product, which includes segregation, and were compared with the route's top over the guest in the perfect crystal. The median of three of our higher-energy boundaries stood for a polycrystal. Each was taken in its easiest direction, though a real polycrystal needs the harder ones too.", "clean_boundary": {"method": "r²SCAN", "crystal": "fcc", "sigma": 5, "disorientation_deg": 36.87, "energy_J_m2": 0.393, "excess_volume_A": 0.33, "work_of_separation_J_m2": 1.78, "roomiest_hole_radius_A": 2.22, "roomiest_hole_radius_in_the_bulk_A": 2.06, "repeat_in_coincidence_cells": 2, "found_by": "A search of 6,749 trials on interatomic potentials, ranked by the learned PET-MAD, varied the grains' slide, the boundary's number of atoms and its repeat, at the crystal's composition. r²SCAN relaxed the lowest candidates, and this is the lowest of those that ended soundly, or the simplest that ties with it. Another form lies within 3% of its energy."}, "doubts": ["Some of these results are doubtful; see the notes after them."], "in_the_perfect_crystal": [{"defect": "Ge on a site", "searched": {"PET-MAD": {"starts": 5, "forms": 1}, "r²SCAN": {"forms": 1}}, "forms": [{"form": "A", "Ge": {"neighbours_A": {"Au": [2.89, 2.9, 2.9, 2.91, 2.91, 2.91, 2.91, 2.92, 2.92, 2.93, 2.93, 2.93]}, "next_atom_beyond_those_A": 4.11, "Voronoi_volume_A3": 17.5, "from_the_nearest_Au_site_A": 0.02, "Bader_charge_e": 0.49}, "over_the_lowest_form_eV": {"r²SCAN": 0.0}}], "lowest_form_over_the_lowest_state_of_Ge_here_eV": {"r²SCAN": 0.0, "PBEsol": 0.0, "RPBE": 0.0}}, {"defect": "Ge in place of Au, with one Au vacancy", "searched": {"PET-MAD": {"starts": 20, "forms": 5, "paths": 8}, "r²SCAN": {"forms": 1, "paths": 2}}, "forms": [{"form": "A", "Ge": {"neighbours_A": {"Au": [2.73, 2.74, 2.74, 2.75, 2.92, 2.94, 3.04, 3.05, 3.05, 3.05, 3.06]}, "next_atom_beyond_those_A": 3.92, "Voronoi_volume_A3": 18.7, "from_the_nearest_Au_site_A": 0.25, "Bader_charge_e": 0.53}, "emptiest_Au_site_before_it_was_emptied": {"neighbours_A": {"Au": [2.92, 2.92, 2.92, 2.92, 2.92, 2.92, 2.92, 2.92, 2.92, 2.92, 2.92, 2.92]}, "next_atom_beyond_those_A": 4.12, "Voronoi_volume_A3": 17.5}, "nearest_atom_to_that_site_now_A": 2.66, "Ge_to_that_A": 2.66, "over_the_lowest_form_eV": {"r²SCAN": 0.0}}], "lowest_form_over_the_lowest_state_of_Ge_here_eV": {"r²SCAN": 0.31, "PBEsol": 0.49, "RPBE": 0.23}, "main_hops": [{"hop": 1, "between_forms": ["A", "A"], "atoms_that_move_A": [["Ge", 2.41]], "Ge_at_the_top": {"neighbours_A": {"Au": [2.54, 2.54, 2.55, 2.55]}, "next_atom_beyond_those_A": 3.2, "Voronoi_volume_A3": 21.0, "Bader_charge_e": 0.65}, "top_over_its_two_ends_eV": {"r²SCAN": [0.14, 0.14]}, "top_over_the_lowest_form_eV": {"r²SCAN": 0.14}}, {"hop": 2, "between_forms": ["A", "A"], "atoms_that_move_A": [["Au", 2.76]], "Au_at_the_top": {"neighbours_A": {"Ge": [2.51], "Au": [2.7, 2.72, 2.76, 2.98, 2.99]}, "next_atom_beyond_those_A": 3.36, "Voronoi_volume_A3": 21.7, "Bader_charge_e": -0.1}, "top_over_its_two_ends_eV": {"r²SCAN": [0.35, 0.35]}, "top_over_the_lowest_form_eV": {"r²SCAN": 0.35}}], "lowest_route_in_any_direction": {"hops_in_a_repeat": 4, "repeat_A": 2.91, "highest_hop": 2, "migration_barrier_eV": {"r²SCAN": 0.35, "PBEsol": 0.53, "RPBE": 0.35}}}, {"defect": "Ge as an interstitial, or on a site beside an interstitial Au atom", "not_calculated": "The learned potential put this defect's forms, and any routes that it found, over 1 eV above another's."}], "at_the_boundary": [{"defect": "Ge on a site", "searched": {"PET-MAD": {"starts": 42, "forms": 28}, "r²SCAN": {"forms": 3}}, "forms": [{"form": "A", "Ge": {"height_A": 0.39, "neighbours_A": {"Au": [2.58, 2.63, 2.63, 2.7, 2.74, 2.81, 2.83, 2.93]}, "next_atom_beyond_those_A": 3.47, "Voronoi_volume_A3": 17.7, "from_the_nearest_Au_site_A": 0.63, "Bader_charge_e": 0.59}, "over_the_lowest_form_eV": {"r²SCAN": 0.0}}, {"form": "B", "Ge": {"height_A": 0.39, "neighbours_A": {"Au": [2.58, 2.62, 2.63, 2.68, 2.75, 2.83, 2.84, 2.94]}, "next_atom_beyond_those_A": 3.51, "Voronoi_volume_A3": 17.8, "from_the_nearest_Au_site_A": 0.66, "Bader_charge_e": 0.59}, "over_the_lowest_form_eV": {"r²SCAN": 0.02}}, {"form": "C", "Ge": {"height_A": 0.21, "neighbours_A": {"Au": [2.58, 2.69, 2.71, 2.72, 2.72, 2.76, 2.77, 2.78]}, "next_atom_beyond_those_A": 3.25, "Voronoi_volume_A3": 16.9, "from_the_nearest_Au_site_A": 0.05, "Bader_charge_e": 0.59}, "over_the_lowest_form_eV": {"r²SCAN": 0.05}}], "lowest_form_over_the_lowest_state_of_Ge_here_eV": {"r²SCAN": 0.0, "PBEsol": 0.0, "RPBE": 0.0}}, {"defect": "Ge in place of Au, with one Au vacancy", "searched": {"PET-MAD": {"starts": 292, "forms": 426, "paths": 999}, "r²SCAN": {"forms": 71, "paths": 32, "further_tops_looked_at": 68}}, "forms": [{"form": "A", "Ge": {"height_A": 1.38, "neighbours_A": {"Au": [2.63, 2.64, 2.64, 2.68, 2.69, 2.69]}, "next_atom_beyond_those_A": 3.07, "Voronoi_volume_A3": 17.9, "from_the_nearest_Au_site_A": 0.8, "Bader_charge_e": 0.61}, "emptiest_Au_site_before_it_was_emptied": {"height_A": 0.21, "neighbours_A": {"Au": [2.73, 2.76, 2.78, 2.79, 2.81, 2.82, 2.82, 2.82, 3.09, 3.1]}, "next_atom_beyond_those_A": 3.82, "Voronoi_volume_A3": 17.9}, "nearest_atom_to_that_site_now_A": 1.78, "Ge_to_that_A": 6.24, "host_atoms_well_off_their_sites": 6, "over_the_lowest_form_eV": {"r²SCAN": 0.0}}, {"form": "B", "Ge": {"height_A": 0.41, "neighbours_A": {"Au": [2.56, 2.59, 2.6, 2.61, 2.69, 2.72]}, "next_atom_beyond_those_A": 3.12, "Voronoi_volume_A3": 18.3, "from_the_nearest_Au_site_A": 0.58, "Bader_charge_e": 0.63}, "emptiest_Au_site_before_it_was_emptied": {"height_A": 0.75, "neighbours_A": {"Au": [2.73, 2.78, 2.79, 2.8, 2.8, 2.86, 2.87, 2.87, 3.02, 3.23, 3.44]}, "next_atom_beyond_those_A": 3.78, "Voronoi_volume_A3": 18.1}, "nearest_atom_to_that_site_now_A": 2.04, "Ge_to_that_A": 2.8, "host_atoms_well_off_their_sites": 1, "over_the_lowest_form_eV": {"r²SCAN": 0.05}}, {"form": "C", "Ge": {"height_A": 0.39, "neighbours_A": {"Au": [2.56, 2.58, 2.61, 2.63, 2.69, 2.72]}, "next_atom_beyond_those_A": 3.11, "Voronoi_volume_A3": 18.3, "from_the_nearest_Au_site_A": 0.59, "Bader_charge_e": 0.62}, "emptiest_Au_site_before_it_was_emptied": {"height_A": 0.75, "neighbours_A": {"Au": [2.73, 2.78, 2.79, 2.8, 2.8, 2.86, 2.87, 2.87, 3.02, 3.23, 3.44]}, "next_atom_beyond_those_A": 3.78, "Voronoi_volume_A3": 18.1}, "nearest_atom_to_that_site_now_A": 2.06, "Ge_to_that_A": 2.79, "host_atoms_well_off_their_sites": 1, "over_the_lowest_form_eV": {"r²SCAN": 0.06}}, {"form": "D", "Ge": {"height_A": 1.47, "neighbours_A": {"Au": [2.54, 2.66, 2.7, 2.72, 2.74, 2.81, 2.83, 3.05]}, "next_atom_beyond_those_A": 3.32, "Voronoi_volume_A3": 18.1, "from_the_nearest_Au_site_A": 0.18, "Bader_charge_e": 0.61}, "emptiest_Au_site_before_it_was_emptied": {"height_A": 1.93, "neighbours_A": {"Au": [2.79, 2.81, 2.81, 2.85, 2.85, 2.88, 2.9, 2.96, 2.96, 3.07, 3.23]}, "next_atom_beyond_those_A": 3.78, "Voronoi_volume_A3": 18.2}, "nearest_atom_to_that_site_now_A": 2.12, "Ge_to_that_A": 2.85, "host_atoms_well_off_their_sites": 1, "over_the_lowest_form_eV": {"r²SCAN": 0.22}}, {"form": "E", "Ge": {"height_A": 0.82, "neighbours_A": {"Au": [2.47, 2.54, 2.54, 2.59, 2.67, 2.67]}, "next_atom_beyond_those_A": 3.52, "Voronoi_volume_A3": 19.4, "from_the_nearest_Au_site_A": 1.78, "Bader_charge_e": 0.66}, "emptiest_Au_site_before_it_was_emptied": {"height_A": 1.32, "neighbours_A": {"Au": [2.73, 2.82, 2.83, 2.83, 2.89, 2.9, 2.91, 2.91, 2.96, 2.96]}, "next_atom_beyond_those_A": 3.85, "Voronoi_volume_A3": 18.7}, "nearest_atom_to_that_site_now_A": 1.9, "Ge_to_that_A": 1.9, "host_atoms_well_off_their_sites": 1, "over_the_lowest_form_eV": {"r²SCAN": 0.32}}, {"form": "F", "Ge": {"height_A": 1.31, "neighbours_A": {"Au": [2.56, 2.63, 2.68, 2.72, 2.8, 2.82, 2.94, 2.98, 3.24, 3.25, 3.27]}, "next_atom_beyond_those_A": 3.91, "Voronoi_volume_A3": 17.4, "from_the_nearest_Au_site_A": 0.15, "Bader_charge_e": 0.6}, "emptiest_Au_site_before_it_was_emptied": {"height_A": 0.74, "neighbours_A": {"Au": [2.73, 2.79, 2.79, 2.8, 2.81, 2.86, 2.86, 2.87, 3.02, 3.25]}, "next_atom_beyond_those_A": 3.45, "Voronoi_volume_A3": 18.1}, "nearest_atom_to_that_site_now_A": 2.04, "Ge_to_that_A": 4.29, "host_atoms_well_off_their_sites": 1, "over_the_lowest_form_eV": {"r²SCAN": 0.4}}, {"form": "G", "Ge": {"height_A": 1.16, "neighbours_A": {"Au": [2.53, 2.61, 2.65, 2.7, 2.7, 2.87, 2.87]}, "next_atom_beyond_those_A": 3.22, "Voronoi_volume_A3": 17.9, "from_the_nearest_Au_site_A": 0.27, "Bader_charge_e": 0.62}, "emptiest_Au_site_before_it_was_emptied": {"height_A": 1.44, "neighbours_A": {"Au": [2.76, 2.82, 2.84, 2.84, 2.84, 2.84, 2.86, 2.86, 2.95, 2.96]}, "next_atom_beyond_those_A": 3.44, "Voronoi_volume_A3": 17.5}, "nearest_atom_to_that_site_now_A": 1.81, "Ge_to_that_A": 5.08, "host_atoms_well_off_their_sites": 1, "over_the_lowest_form_eV": {"r²SCAN": 0.42}}], "lowest_form_over_the_lowest_state_of_Ge_here_eV": {"r²SCAN": 0.11, "PBEsol": 0.14, "RPBE": 0.08}, "main_hops": [{"hop": 1, "between_forms": ["D", "F"], "atoms_that_move_A": [["Au", 1.89]], "Au_at_the_top": {"height_A": 1.19, "neighbours_A": {"Au": [2.71, 2.72, 2.77, 2.77, 2.89, 3.03, 3.29, 3.35]}, "next_atom_beyond_those_A": 3.43, "Voronoi_volume_A3": 20.9, "Bader_charge_e": -0.01}, "top_over_its_two_ends_eV": {"r²SCAN": [0.27, 0.09]}, "top_over_the_lowest_form_eV": {"r²SCAN": 0.49}}, {"hop": 2, "between_forms": ["D", "E"], "atoms_that_move_A": [["Ge", 1.86]], "Ge_at_the_top": {"height_A": 0.71, "neighbours_A": {"Au": [2.47, 2.56, 2.7, 2.7, 2.75]}, "next_atom_beyond_those_A": 3.17, "Voronoi_volume_A3": 19.9, "Bader_charge_e": 0.63}, "top_over_its_two_ends_eV": {"r²SCAN": [0.29, 0.19]}, "top_over_the_lowest_form_eV": {"r²SCAN": 0.51}}, {"hop": 3, "between_forms": ["G", "F"], "atoms_that_move_A": [["Au", 1.81], ["Au", 1.49]], "Au_at_the_top": {"height_A": 0.81, "neighbours_A": {"Au": [2.69, 2.76, 2.82, 2.83, 2.88, 2.92]}, "next_atom_beyond_those_A": 3.28, "Voronoi_volume_A3": 21.3, "Bader_charge_e": -0.01}, "top_over_its_two_ends_eV": {"r²SCAN": [0.12, 0.14]}, "top_over_the_lowest_form_eV": {"r²SCAN": 0.54}}, {"hop": 4, "between_forms": ["one that isn't listed", "one that isn't listed"], "atoms_that_move_A": [["Au", 2.75]], "Au_at_the_top": {"height_A": 0.25, "neighbours_A": {"Au": [2.7, 2.71, 2.74, 2.82, 2.87, 2.93, 3.09], "Ge": [3.24]}, "next_atom_beyond_those_A": 3.62, "Voronoi_volume_A3": 21.3, "Bader_charge_e": -0.02}, "top_over_the_lowest_form_eV": {"r²SCAN": 0.56}}], "lowest_route_along_[001]": {"hops_in_a_repeat": 19, "repeat_A": {"[001]": 4.12, "[1-30]": 6.52}, "highest_hop": 4, "migration_barrier_eV": {"r²SCAN": 0.56, "PBEsol": 0.75, "RPBE": 0.45}}, "lowest_route_along_[1-30]": {"hops_in_a_repeat": 19, "repeat_A": {"[001]": 4.12, "[1-30]": 6.52}, "highest_hop": 4, "migration_barrier_eV": {"r²SCAN": 0.56, "PBEsol": 0.75, "RPBE": 0.45}}}, {"defect": "Ge as an interstitial, or on a site beside an interstitial Au atom", "searched": {"PET-MAD": {"starts": 292, "forms": 127, "paths": 976}, "r²SCAN": {"forms": 23, "paths": 9, "further_tops_looked_at": 39}}, "forms": [{"form": "A", "Ge": {"height_A": 0.02, "neighbours_A": {"Au": [2.42, 2.59, 2.6, 2.6, 2.6, 2.62, 2.66]}, "next_atom_beyond_those_A": 3.44, "Voronoi_volume_A3": 16.4, "from_the_nearest_Au_site_A": 1.98, "Bader_charge_e": 0.69}, "host_atoms_well_off_their_sites": 6, "over_the_lowest_form_eV": {"r²SCAN": 0.0}}, {"form": "B", "Ge": {"height_A": 0.74, "neighbours_A": {"Au": [2.43, 2.59, 2.59, 2.59, 2.6, 2.61, 2.66]}, "next_atom_beyond_those_A": 3.49, "Voronoi_volume_A3": 16.4, "from_the_nearest_Au_site_A": 1.2, "Bader_charge_e": 0.69}, "Au_atom_farthest_off_a_site": {"height_A": 1.61, "neighbours_A": {"Ge": [2.43], "Au": [2.77, 2.82, 2.83, 2.83, 2.84, 2.85, 2.86, 2.9]}, "next_atom_beyond_those_A": 3.58, "Voronoi_volume_A3": 17.3, "from_the_nearest_Au_site_A": 1.23}, "Ge_to_that_A": 2.43, "host_atoms_well_off_their_sites": 1, "over_the_lowest_form_eV": {"r²SCAN": 0.02}}, {"form": "C", "Ge": {"height_A": 0.03, "neighbours_A": {"Au": [2.42, 2.58, 2.58, 2.62, 2.62, 2.63, 2.64]}, "next_atom_beyond_those_A": 3.44, "Voronoi_volume_A3": 16.4, "from_the_nearest_Au_site_A": 2.03, "Bader_charge_e": 0.69}, "host_atoms_well_off_their_sites": 4, "over_the_lowest_form_eV": {"r²SCAN": 0.07}}, {"form": "D", "Ge": {"height_A": 0.05, "neighbours_A": {"Au": [2.43, 2.57, 2.57, 2.62, 2.63, 2.64, 2.64]}, "next_atom_beyond_those_A": 3.47, "Voronoi_volume_A3": 16.3, "from_the_nearest_Au_site_A": 2.06, "Bader_charge_e": 0.69}, "host_atoms_well_off_their_sites": 4, "over_the_lowest_form_eV": {"r²SCAN": 0.12}}, {"form": "E", "Ge": {"height_A": 0.14, "neighbours_A": {"Au": [2.46, 2.52, 2.53, 2.55, 2.56, 2.58]}, "next_atom_beyond_those_A": 2.9, "Voronoi_volume_A3": 15.6, "from_the_nearest_Au_site_A": 2.1, "Bader_charge_e": 0.7}, "over_the_lowest_form_eV": {"r²SCAN": 0.15}}, {"form": "F", "Ge": {"height_A": 2.74, "neighbours_A": {"Au": [2.43, 2.56, 2.57, 2.59, 2.6, 2.69, 2.77]}, "next_atom_beyond_those_A": 3.09, "Voronoi_volume_A3": 15.5, "from_the_nearest_Au_site_A": 0.9, "Bader_charge_e": 0.66}, "Au_atom_farthest_off_a_site": {"height_A": 0.48, "neighbours_A": {"Ge": [2.43], "Au": [2.67, 2.72, 2.77, 2.82, 2.84, 2.91, 2.94, 3.14, 3.23]}, "next_atom_beyond_those_A": 3.62, "Voronoi_volume_A3": 17.3, "from_the_nearest_Au_site_A": 1.54}, "Ge_to_that_A": 2.43, "host_atoms_well_off_their_sites": 1, "over_the_lowest_form_eV": {"r²SCAN": 0.34}}, {"form": "G", "Ge": {"height_A": 1.8, "neighbours_A": {"Au": [2.46, 2.53, 2.57, 2.57, 2.61, 2.7]}, "next_atom_beyond_those_A": 3.18, "Voronoi_volume_A3": 16.7, "from_the_nearest_Au_site_A": 0.6, "Bader_charge_e": 0.67}, "Au_atom_farthest_off_a_site": {"height_A": 1.13, "neighbours_A": {"Ge": [2.46], "Au": [2.67, 2.75, 2.79, 2.8, 2.9, 2.93, 2.93, 3.23, 3.24]}, "next_atom_beyond_those_A": 4.04, "Voronoi_volume_A3": 17.6, "from_the_nearest_Au_site_A": 1.62}, "Ge_to_that_A": 2.46, "host_atoms_well_off_their_sites": 4, "over_the_lowest_form_eV": {"r²SCAN": 0.5}}], "lowest_form_over_the_lowest_state_of_Ge_here_eV": {"r²SCAN": 0.16, "PBEsol": 0.31, "RPBE": 0.14}, "main_hops": [{"hop": 1, "between_forms": ["one that isn't listed", "one that isn't listed"], "atoms_that_move_A": [["Ge", 2.23]], "Ge_at_the_top": {"height_A": 0.45, "neighbours_A": {"Au": [2.43, 2.46, 2.55, 2.58, 2.64, 2.69, 2.85]}, "next_atom_beyond_those_A": 3.16, "Voronoi_volume_A3": 15.8, "Bader_charge_e": 0.67}, "top_over_the_lowest_form_eV": {"r²SCAN": 0.37}}, {"hop": 2, "between_forms": ["D", "one that isn't listed"], "atoms_that_move_A": [["Ge", 2.22], ["Au", 1.26], ["Au", 0.91]], "Ge_at_the_top": {"height_A": 0.47, "neighbours_A": {"Au": [2.42, 2.46, 2.53, 2.59, 2.69, 2.74, 2.78]}, "next_atom_beyond_those_A": 3.17, "Voronoi_volume_A3": 15.9, "Bader_charge_e": 0.67}, "top_over_the_lowest_form_eV": {"r²SCAN": 0.39}}, {"hop": 3, "between_forms": ["B", "one that isn't listed"], "atoms_that_move_A": [["Ge", 2.28]], "Ge_at_the_top": {"height_A": 0.16, "neighbours_A": {"Au": [2.42, 2.45, 2.52, 2.69, 2.71, 2.73, 2.76]}, "next_atom_beyond_those_A": 3.29, "Voronoi_volume_A3": 16.2, "Bader_charge_e": 0.66}, "top_over_the_lowest_form_eV": {"r²SCAN": 0.4}}, {"hop": 4, "between_forms": ["B", "E"], "atoms_that_move_A": [["Ge", 2.29]], "Ge_at_the_top": {"height_A": 0.19, "neighbours_A": {"Au": [2.4, 2.46, 2.5, 2.7, 2.71, 2.73]}, "next_atom_beyond_those_A": 3.06, "Voronoi_volume_A3": 16.6, "Bader_charge_e": 0.67}, "top_over_its_two_ends_eV": {"r²SCAN": [0.41, 0.28]}, "top_over_the_lowest_form_eV": {"r²SCAN": 0.43}}, {"hop": 5, "between_forms": ["G", "F"], "atoms_that_move_A": [["Ge", 2.95], ["Au", 1.67], ["Au", 0.93], ["Au", 0.85]], "Ge_at_the_top": {"height_A": 1.9, "neighbours_A": {"Au": [2.43, 2.43, 2.44, 2.64, 2.68, 2.85]}, "next_atom_beyond_those_A": 3.3, "Voronoi_volume_A3": 17.1, "Bader_charge_e": 0.71}, "top_over_its_two_ends_eV": {"r²SCAN": [0.33, 0.49]}, "top_over_the_lowest_form_eV": {"r²SCAN": 0.83}}], "lowest_route_along_[001]": {"hops_in_a_repeat": 5, "repeat_A": {"[001]": 8.25, "[1-30]": 0.0}, "highest_hop": 4, "migration_barrier_eV": {"r²SCAN": 0.43, "PBEsol": 0.45, "RPBE": 0.39}}, "lowest_route_along_[1-30]": {"hops_in_a_repeat": 6, "repeat_A": {"[001]": 4.12, "[1-30]": 6.52}, "highest_hop": 5, "migration_barrier_eV": {"r²SCAN": 0.83, "PBEsol": 1.05, "RPBE": 0.74}}}], "result": {"in the perfect crystal": {"carried_in_r²SCAN_by": "Ge in place of Au, with one Au vacancy", "activation_energy_eV": {"r²SCAN": 0.65, "PBEsol": 1.02, "RPBE": 0.58}}, "along [001]": {"carried_in_r²SCAN_by": "Ge as an interstitial, or on a site beside an interstitial Au atom", "activation_energy_eV": {"r²SCAN": 0.59, "PBEsol": 0.76, "RPBE": 0.53}}, "along [1-30]": {"carried_in_r²SCAN_by": "Ge in place of Au, with one Au vacancy", "activation_energy_eV": {"r²SCAN": 0.68, "PBEsol": 0.9, "RPBE": 0.54}}, "segregation_energy_eV_negative_if_bound": {"r²SCAN": -0.55, "PBEsol": -0.55, "RPBE": -0.39}, "easiest_top_over_the_lowest_state_in_the_perfect_crystal_eV": {"r²SCAN": 0.03, "PBEsol": 0.21, "RPBE": 0.13}, "easiest_direction_less_the_perfect_crystal_eV": {"r²SCAN": -0.07, "PBEsol": -0.26, "RPBE": -0.06}, "agreement": "The methods agree on the sign. In r²SCAN, PBEsol and RPBE the activation energy is lower along the boundary. They span 0.20 eV, or 77% of the largest.", "with_the_segregation_energy_counted": {"about": "That difference plus the segregation energy is the change in the activation energy of the flux of Ge, while it's dilute and in equilibrium with the perfect crystal. A strongly bound one soon fills its sites, and then gains less.", "easiest_direction_less_the_perfect_crystal_eV": {"r²SCAN": -0.62, "PBEsol": -0.81, "RPBE": -0.45}, "agreement": "The methods agree on the sign. In r²SCAN, PBEsol and RPBE that flux has a lower activation energy along the boundary. They span 0.36 eV, or 44% of the largest."}, "log10_rates": {"about": "The common logarithm of (kT/h) exp(−E/kT), per second, with that activation energy as E. The prefactor is assumed, and entropies and correlation are left out, so it may be off by a few powers of ten.", "at_100_C": {"easiest direction": {"r²SCAN": 4.9, "PBEsol": 2.6, "RPBE": 5.7, "spread": 3.1}, "perfect crystal": {"r²SCAN": 4.1, "PBEsol": -0.9, "RPBE": 5.1, "spread": 6.0}}, "at_400_C": {"easiest direction": {"r²SCAN": 8.7, "PBEsol": 7.5, "RPBE": 9.2, "spread": 1.7}, "perfect crystal": {"r²SCAN": 8.3, "PBEsol": 5.5, "RPBE": 8.8, "spread": 3.3}}}}, "structures": {"of": "Ge as an interstitial, or on a site beside an interstitial Au atom, at the boundary, relaxed in r²SCAN", "cell_A": [[-12.3734, 6.5214, 0.0], [0.0, -13.0428, 0.0], [0.0, 0.0, 24.7819]], "boundary_at_z_A": 12.39, "symbols": "Au Au Au Au Au Au Au Au Au Au Au Au Au Au Au Au Au Au Au Au Au Au Au Au Au Au Au Au Au Au Au Au Au Au Au Au Au Au Au Au Au Au Au Au Au Au Au Au Au Au Au Au Au Au Au Au Au Au Au Au Au Au Au Au Au Au Au Au Au Au Au Au Au Au Au Au Au Au Au Au Au Au Au Au Au Au Au Au Au Au Au Au Au Au Au Au Au Au Au Au Au Au Au Au Au Au Au Au Au Au Au Au Au Au Au Au Au Au Au Au Au Au Au Au Au Au Au Au Au Au Au Au Au Au Au Au Au Au Au Au Au Au Au Au Au Au Au Au Au Au Au Au Au Au Au Au Au Au Au Au Au Au Au Au Au Au Au Au Au Au Au Au Au Au Au Au Au Au Au Au Au Au Au Au Au Au Au Au Au Au Au Au Au Au Au Au Au Au Au Au Au Au Au Au Au Au Au Au Au Au Au Au Au Au Au Au Au Au Au Au Au Au Ge", "lowest_form_A": [[-3.1, -1.81, 0.21], [-7.22, 0.22, 0.44], [-5.31, 2.31, 0.66], [-5.0, -4.21, 0.67], [-3.09, 0.68, 1.32], [-0.94, -1.26, 1.93], [-5.25, -1.25, 1.93], [-1.01, 0.58, 22.86], [-5.17, 0.58, 22.86], [-3.09, -4.03, 23.34], [-3.09, 2.23, 23.65], [-4.61, 4.62, 24.03], [-5.71, -1.89, 24.04], [-7.22, 4.71, 0.21], [-11.35, 6.75, 0.44], [-9.44, 8.83, 0.66], [-9.12, 2.31, 0.67], [-7.22, 7.2, 1.32], [-5.06, 5.26, 1.93], [-9.38, 5.27, 1.93], [-5.14, 7.11, 22.86], [-9.3, 7.11, 22.86], [-7.22, 2.49, 23.34], [-7.22, 8.75, 23.65], [-8.74, 11.14, 24.03], [-9.84, 4.63, 24.04], [1.03, 4.71, 0.21], [-3.1, 6.75, 0.44], [-1.19, 8.83, 0.66], [-0.87, 2.31, 0.67], [1.03, 7.2, 1.32], [3.19, 5.26, 1.93], [-1.13, 5.27, 1.93], [3.11, 7.11, 22.86], [-1.05, 7.11, 22.86], [1.03, 2.49, 23.34], [1.03, 8.75, 23.65], [-0.49, 11.14, 24.03], [-1.59, 4.63, 24.04], [-3.09, 3.27, 2.4], [-3.09, -3.32, 2.59], [-5.19, 1.28, 3.24], [-0.99, 1.28, 3.24], [-7.22, -0.67, 3.83], [-3.09, -0.68, 3.86], [-5.17, -2.63, 4.5], [-5.15, 3.91, 4.48], [-3.09, 2.0, 5.09], [-3.09, -4.58, 5.19], [-5.17, -0.0, 5.78], [-1.01, 0.0, 5.78], [-3.09, -1.95, 6.44], [-3.09, 4.55, 6.46], [-5.18, -3.94, 7.13], [-5.17, 2.64, 7.1], [-7.24, 0.67, 7.76], [-3.09, 0.77, 7.63], [-0.97, -1.3, 8.29], [-5.21, -1.31, 8.3], [-3.09, -3.3, 8.97], [-3.09, 3.26, 9.18], [-1.05, 1.36, 9.71], [-5.13, 1.36, 9.71], [-7.18, -0.69, 10.31], [-5.31, 4.21, 10.98], [-5.04, -2.44, 10.93], [-3.09, -4.72, 11.42], [-1.38, 1.95, 12.49], [-4.78, 1.94, 12.48], [-0.96, -0.59, 13.75], [-3.09, -2.54, 13.1], [-3.09, 4.25, 12.78], [-5.21, -0.59, 13.74], [-7.28, 1.31, 14.25], [-3.09, 1.36, 14.65], [-5.19, -3.26, 14.92], [-5.17, 3.3, 14.98], [-3.09, -1.34, 15.71], [-7.26, -1.31, 15.57], [-0.96, 0.68, 16.35], [-5.23, 0.68, 16.36], [-3.1, 2.69, 17.02], [-3.09, -3.92, 16.91], [-5.17, -1.95, 17.56], [-5.17, 4.58, 17.59], [-3.09, 0.04, 18.23], [-7.22, -0.02, 18.26], [-5.15, 1.99, 18.94], [-5.16, -4.54, 18.89], [-3.09, 3.91, 19.54], [-3.09, -2.58, 19.53], [-1.1, -0.63, 20.16], [-5.08, -0.63, 20.16], [-7.23, 1.37, 20.77], [-3.09, 1.32, 20.92], [-5.12, 3.27, 21.58], [-5.18, -3.25, 21.56], [-7.21, -1.19, 21.88], [-3.09, -1.3, 22.23], [-7.22, 9.79, 2.42], [-7.22, 3.2, 2.59], [-9.3, 7.8, 3.25], [-5.13, 7.8, 3.26], [-11.34, 5.86, 3.83], [-7.22, 5.84, 3.86], [-9.3, 3.89, 4.49], [-9.26, 10.41, 4.49], [-7.22, 8.48, 5.15], [-7.23, 1.94, 5.17], [-9.28, 6.51, 5.81], [-5.15, 6.5, 5.81], [-7.23, 4.56, 6.45], [-7.24, 11.05, 6.45], [-9.3, 2.6, 7.14], [-9.26, 9.12, 7.15], [-11.31, 7.19, 7.77], [-7.21, 7.15, 7.78], [-5.18, 5.22, 8.38], [-9.26, 5.2, 8.37], [-7.24, 3.31, 9.06], [-7.25, 9.73, 9.22], [-5.28, 7.72, 9.74], [-9.14, 7.69, 9.72], [-11.37, 5.83, 10.31], [-7.19, 6.28, 11.28], [-9.42, 10.76, 11.0], [-9.12, 4.25, 11.0], [-7.32, 1.79, 11.44], [-5.66, 8.39, 12.46], [-8.65, 8.43, 12.38], [-5.17, 5.9, 13.59], [-7.22, 3.99, 13.11], [-7.19, 10.82, 12.78], [-9.25, 5.94, 13.56], [-11.27, 7.84, 14.25], [-7.22, 7.7, 14.58], [-9.33, 3.25, 14.88], [-9.23, 9.78, 14.87], [-7.25, 5.15, 15.7], [-11.3, 5.21, 15.58], [-5.08, 7.17, 16.29], [-9.33, 7.17, 16.32], [-7.22, 9.16, 16.95], [-7.24, 2.6, 16.95], [-9.29, 4.55, 17.58], [-9.27, 11.07, 17.59], [-7.22, 6.55, 18.22], [-11.33, 6.5, 18.26], [-9.26, 8.49, 18.92], [-9.3, 1.97, 18.91], [-7.21, 10.4, 19.51], [-7.22, 3.94, 19.57], [-5.22, 5.9, 20.17], [-9.21, 5.89, 20.17], [-11.34, 7.89, 20.77], [-7.21, 7.84, 20.91], [-9.24, 9.78, 21.57], [-9.32, 3.26, 21.57], [-11.34, 5.33, 21.88], [-7.22, 5.23, 22.24], [1.03, 9.79, 2.41], [1.04, 3.2, 2.59], [-1.05, 7.8, 3.26], [3.11, 7.8, 3.25], [-3.09, 5.86, 3.84], [1.03, 5.84, 3.86], [-1.03, 3.9, 4.48], [-1.01, 10.41, 4.49], [1.04, 8.48, 5.15], [1.05, 1.95, 5.18], [-1.03, 6.5, 5.81], [3.09, 6.51, 5.81], [1.05, 4.56, 6.45], [1.05, 11.05, 6.44], [-1.01, 2.64, 7.11], [-1.0, 9.11, 7.12], [-3.09, 7.16, 7.77], [1.03, 7.16, 7.78], [3.09, 5.2, 8.37], [-1.0, 5.23, 8.38], [1.05, 3.32, 9.06], [1.08, 9.74, 9.2], [2.98, 7.71, 9.7], [-0.91, 7.74, 9.72], [-3.1, 5.83, 10.33], [1.02, 6.28, 11.23], [-1.12, 10.59, 10.92], [-0.88, 4.22, 10.98], [1.15, 1.79, 11.44], [2.47, 8.43, 12.38], [-0.5, 8.39, 12.44], [3.07, 5.93, 13.54], [1.02, 4.0, 13.1], [1.02, 10.82, 12.78], [-1.02, 5.91, 13.59], [-3.09, 7.82, 14.2], [1.03, 7.69, 14.58], [-1.02, 3.31, 14.98], [-0.99, 9.77, 14.91], [1.07, 5.15, 15.7], [-3.1, 5.22, 15.54], [3.15, 7.16, 16.31], [-1.11, 7.17, 16.29], [1.03, 9.16, 16.94], [1.06, 2.6, 16.95], [-1.02, 4.59, 17.59], [-1.01, 11.09, 17.56], [1.03, 6.55, 18.22], [-3.09, 6.51, 18.24], [-1.03, 8.5, 18.89], [-1.03, 2.0, 18.93], [1.02, 10.4, 19.51], [1.04, 3.94, 19.57], [3.02, 5.89, 20.17], [-0.96, 5.9, 20.17], [-3.1, 7.9, 20.76], [1.02, 7.84, 20.91], [-1.01, 9.79, 21.56], [-1.06, 3.28, 21.58], [-3.09, 5.35, 21.89], [1.03, 5.23, 22.24], [-3.09, -0.58, 10.02], [-3.08, -0.01, 12.37]], "top_of_the_easiest_route_A": [[-3.1, -1.81, 0.21], [-7.22, 0.22, 0.44], [-5.31, 2.31, 0.66], [-5.0, -4.21, 0.67], [-3.09, 0.68, 1.32], [-0.94, -1.26, 1.93], [-5.25, -1.25, 1.93], [-1.01, 0.58, 22.86], [-5.17, 0.58, 22.86], [-3.09, -4.03, 23.34], [-3.09, 2.23, 23.65], [-4.61, 4.62, 24.03], [-5.71, -1.89, 24.04], [-7.22, 4.71, 0.21], [-11.35, 6.75, 0.44], [-9.44, 8.83, 0.66], [-9.12, 2.31, 0.67], [-7.22, 7.2, 1.32], [-5.06, 5.26, 1.93], [-9.38, 5.27, 1.93], [-5.14, 7.11, 22.86], [-9.3, 7.11, 22.86], [-7.22, 2.49, 23.34], [-7.22, 8.75, 23.65], [-8.74, 11.14, 24.03], [-9.84, 4.63, 24.04], [1.03, 4.71, 0.21], [-3.1, 6.75, 0.44], [-1.19, 8.83, 0.66], [-0.87, 2.31, 0.67], [1.03, 7.2, 1.32], [3.19, 5.26, 1.93], [-1.13, 5.27, 1.93], [3.11, 7.11, 22.86], [-1.05, 7.11, 22.86], [1.03, 2.49, 23.34], [1.03, 8.75, 23.65], [-0.49, 11.14, 24.03], [-1.59, 4.63, 24.04], [-3.09, 3.26, 2.41], [-3.09, -3.33, 2.59], [-5.17, 1.27, 3.24], [-1.0, 1.27, 3.25], [-7.22, -0.68, 3.85], [-3.07, -0.69, 3.85], [-5.17, -2.64, 4.47], [-5.12, 3.89, 4.48], [-3.07, 1.94, 5.13], [-3.07, -4.61, 5.15], [-5.13, -0.06, 5.77], [-1.01, -0.03, 5.82], [-3.05, -2.02, 6.44], [-3.04, 4.52, 6.47], [-5.13, -3.94, 7.05], [-5.1, 2.6, 7.07], [-7.14, 0.69, 7.63], [-3.13, 0.64, 7.71], [-1.04, -1.41, 8.37], [-5.04, -1.4, 8.36], [-3.1, -3.31, 9.21], [-3.02, 3.26, 9.23], [-1.04, 1.18, 9.45], [-5.08, 1.39, 9.74], [-3.15, -0.59, 10.41], [-5.16, 4.14, 10.98], [-5.16, -2.32, 11.23], [-3.65, -4.73, 11.69], [-2.4, 1.76, 11.72], [-5.03, 1.82, 12.53], [-1.03, -0.34, 13.18], [-3.01, -2.36, 13.05], [-3.18, 4.17, 13.01], [-5.19, -0.67, 13.68], [-7.27, 1.34, 14.27], [-3.06, 1.27, 14.38], [-5.11, -3.25, 14.9], [-5.18, 3.36, 14.92], [-3.09, -1.26, 15.65], [-7.22, -1.27, 15.73], [-1.06, 0.68, 16.27], [-5.18, 0.71, 16.26], [-3.12, 2.65, 16.89], [-3.12, -3.87, 16.95], [-5.15, -1.92, 17.59], [-5.17, 4.61, 17.56], [-3.12, 0.06, 18.23], [-7.22, 0.05, 18.26], [-5.17, 2.0, 18.88], [-5.19, -4.52, 18.9], [-3.15, 3.89, 19.52], [-3.11, -2.57, 19.58], [-1.11, -0.62, 20.18], [-5.1, -0.62, 20.17], [-7.21, 1.38, 20.77], [-3.11, 1.33, 20.92], [-5.14, 3.27, 21.57], [-5.2, -3.25, 21.57], [-7.22, -1.2, 21.87], [-3.1, -1.29, 22.24], [-7.22, 9.78, 2.43], [-7.21, 3.21, 2.58], [-9.29, 7.8, 3.25], [-5.13, 7.79, 3.26], [-11.34, 5.86, 3.84], [-7.21, 5.84, 3.86], [-9.31, 3.9, 4.46], [-9.25, 10.41, 4.51], [-7.22, 8.47, 5.17], [-7.2, 1.95, 5.11], [-9.28, 6.47, 5.81], [-5.14, 6.49, 5.81], [-7.21, 4.56, 6.43], [-7.2, 11.04, 6.52], [-9.28, 2.64, 7.04], [-9.28, 9.11, 7.16], [-11.28, 7.17, 7.73], [-7.28, 7.14, 7.75], [-5.09, 5.14, 8.34], [-9.31, 5.17, 8.45], [-7.2, 3.31, 9.0], [-7.19, 9.69, 9.2], [-5.13, 7.69, 9.47], [-9.31, 7.83, 9.84], [-11.37, 5.9, 10.37], [-7.26, 5.9, 10.36], [-9.27, 10.68, 11.02], [-9.34, 4.3, 11.25], [-7.56, 2.13, 11.48], [-6.61, 8.24, 11.68], [-9.28, 8.38, 12.57], [-5.05, 6.26, 13.2], [-7.1, 4.38, 13.02], [-7.27, 10.51, 13.16], [-9.35, 5.88, 13.71], [-11.42, 7.82, 14.38], [-7.17, 7.8, 14.36], [-9.27, 3.29, 14.84], [-9.33, 9.74, 15.09], [-7.21, 5.28, 15.65], [-11.4, 5.26, 15.64], [-5.14, 7.21, 16.23], [-9.3, 7.18, 16.31], [-7.2, 9.15, 16.92], [-7.2, 2.68, 16.88], [-9.28, 4.58, 17.57], [-9.33, 11.14, 17.6], [-7.22, 6.57, 18.22], [-11.36, 6.52, 18.25], [-9.27, 8.52, 18.9], [-9.29, 2.04, 18.96], [-7.24, 10.43, 19.48], [-7.21, 3.95, 19.55], [-5.24, 5.9, 20.17], [-9.22, 5.9, 20.16], [-11.35, 7.9, 20.76], [-7.23, 7.86, 20.91], [-9.25, 9.8, 21.56], [-9.32, 3.29, 21.58], [-11.34, 5.35, 21.88], [-7.23, 5.23, 22.23], [1.03, 9.79, 2.41], [1.04, 3.2, 2.59], [-1.04, 7.79, 3.25], [3.11, 7.79, 3.25], [-3.09, 5.85, 3.84], [1.04, 5.83, 3.86], [-1.03, 3.89, 4.47], [-0.99, 10.4, 4.49], [1.03, 8.46, 5.16], [1.06, 1.94, 5.16], [-1.01, 6.47, 5.81], [3.09, 6.49, 5.82], [1.03, 4.53, 6.48], [1.03, 11.04, 6.5], [-1.0, 2.62, 7.07], [-1.01, 9.1, 7.14], [-3.01, 7.14, 7.74], [0.99, 7.16, 7.76], [3.08, 5.15, 8.37], [-1.0, 5.17, 8.47], [1.02, 3.24, 9.23], [1.05, 9.73, 9.28], [3.11, 7.78, 9.46], [-1.03, 7.82, 9.79], [-3.06, 5.92, 10.45], [1.02, 5.96, 10.43], [-1.07, 10.66, 11.02], [-1.0, 4.23, 11.22], [0.46, 1.72, 11.67], [1.82, 8.23, 11.84], [-0.95, 8.33, 12.5], [2.81, 5.88, 14.11], [1.07, 4.02, 13.08], [0.9, 10.64, 13.04], [-1.0, 5.86, 13.68], [-3.05, 7.87, 14.36], [0.98, 7.91, 14.47], [-1.1, 3.25, 14.87], [-1.06, 9.89, 14.97], [0.84, 5.18, 15.82], [-3.14, 5.27, 15.6], [3.09, 7.34, 16.42], [-1.08, 7.22, 16.35], [0.99, 9.22, 16.96], [0.97, 2.6, 17.0], [-1.13, 4.57, 17.65], [-1.08, 11.13, 17.6], [1.0, 6.61, 18.28], [-3.14, 6.55, 18.24], [-1.05, 8.53, 18.93], [-1.08, 1.98, 18.92], [1.01, 10.44, 19.51], [1.01, 3.95, 19.57], [3.02, 5.91, 20.17], [-0.99, 5.91, 20.18], [-3.12, 7.9, 20.77], [1.02, 7.86, 20.93], [-1.01, 9.8, 21.57], [-1.08, 3.27, 21.58], [-3.1, 5.33, 21.88], [1.03, 5.23, 22.23], [-7.02, -0.61, 10.08], [-8.18, -0.18, 12.2]]}, "notes_on_the_results": {"doubts": ["This cell has three times the area of our usual one for this boundary, in which a defect can join its own image, so other movers' values in that one aren't strictly comparable."]}, "run_times": ["search for forms and paths on the learned potential PET-MAD, 7 runs (107 to 222 atoms): 2 to 874 s each on 8 vCPUs (AMD EPYC, Intel Xeon).", "search for forms and paths on the learned potential PET-MAD, 2 runs (221 to 223 atoms): 5,068 to 5,946 s each on 60 vCPUs (Intel Xeon).", "r²SCAN relaxations of forms, paths and saddles in the DFT code, 189 runs (221 to 223 atoms): 114 to 6,719 s each on 16 vCPUs (AMD EPYC, AMD EPYC 9755, Intel Xeon, Intel Xeon 6975P-C).", "search for forms and paths on the learned potential PET-MAD, 28 runs (221 to 223 atoms): 4 to 1,552 s each on 32 vCPUs (AMD EPYC, Intel Xeon).", "r²SCAN single point, with a search for lower electronic states, in the DFT code, 30 runs (107 to 223 atoms): 36 to 80 s each on one H100.", "PBEsol stresses of the perfect crystal, for its lattice, in the DFT code (1 atoms): 5 s on 16 vCPUs (AMD EPYC).", "PBEsol single point, with a search for lower electronic states, in the DFT code, 13 runs (107 to 223 atoms): 20 to 45 s each on one H100.", "RPBE stresses of the perfect crystal, for its lattice, in the DFT code (1 atoms): 8 s on 16 vCPUs (AMD EPYC).", "RPBE single point, with a search for lower electronic states, in the DFT code, 14 runs (107 to 223 atoms): 13 to 54 s each on one H100.", "r²SCAN relaxations of forms, paths and saddles in the DFT code, 4 runs (107 to 108 atoms): 155 to 683 s each on 8 vCPUs (AMD EPYC).", "PBEsol single point, with a search for lower electronic states, in the DFT code, 3 runs (107 to 108 atoms): 18 to 25 s each on one H200.", "r²SCAN single point, with a search for lower electronic states, in the DFT code, 2 runs (107 to 108 atoms): 30 to 37 s each on one H200.", "RPBE single point, with a search for lower electronic states, in the DFT code, 2 runs (107 to 108 atoms): 14 to 16 s each on one H200."]}